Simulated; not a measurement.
{"property": "nucleation of a metal on a surface: a small cluster, flat against heaped", "metal": "Co", "atoms": 5, "substrate": "bare monoclinic HfO₂(-111)", "series": ["Co clusters on bare monoclinic HfO₂(-111), by the number of atoms", "Clusters of 5 atoms on bare monoclinic HfO₂(-111), by the metal", "Clusters of 5 Co atoms, by the substrate"], "slab": "The slab was cut from the bulk crystal, with 3 trilayers, of which the lowest is held. Its back is bare and relaxed. Its cell has 108 atoms.", "method": "Plane-wave PAW DFT, with a dipole correction, a 2×2 k-mesh and 0.03 eV of Gaussian smearing, from which the energies are extrapolated to none. r²SCAN+rVV10 (cutoff 570 eV) chose the structures. PBEsol (510 eV) and rev-vdW-DF2 (510 eV) relaxed those again wherever they give a value, with no wider search. All are on r²SCAN+rVV10's lattice. In the DFT code each final energy had a search for lower electronic states with collinear spins, which doesn't try every magnetic order. There is no spin–orbit, zero-point or thermal term, and no vibrations were calculated. The free atom is in each method's lowest state, which needn't be the real atom's.", "search": "The learned potentials PET-MAD-S v1.6.0 and PET-OMat-S v1.0.0 (with D3) and a third one relaxed 470 random, grown and altered starts, and any that split or came within 4.3 Å of its periodic image was dropped. r²SCAN+rVV10 at 450 eV on a 1×1 k-mesh shifted off Γ began to relax 25 of their low structures, and went on with 9, of which 4 had the full settings. A potential also chose some of the relaxations' steps, but every structure here ends on DFT's own forces (at most 0.06 eV/Å, or 0.08 in the other relaxed methods).", "definitions": "A cluster is heaped if an atom sits on top of others, or stands over 1.2 Å above one and clearly further from the slab, so an upright one counts. Any other is called flat, and can be tilted, puckered or even three-dimensional. Either may be a saddle. One under which a bond of the slab has parted counts apart, as reacted. Reactions, alloying and defects weren't searched for. But for their difference, the energies are of the lower of flat and heaped, and a positive binding is a gain.", "known_errors": "This method missed our own marks against measurements. In r²SCAN+rVV10, dimers' binding on metals had a median error of 47% (0.09 eV; always guessing the measured median gives 34%), too strong in 6 of 14, with the right sign in 10 of 11 changes over 0.1 eV. Lone atoms' binding, nearly all on metals, had a median error of 26% (0.53 eV; always guessing the measured median gives 15%), too strong in 21 of 26, with the right sign in 48 of 62 changes over 0.1 eV. Whether the flat cluster of six is the lower gave the observed wetting in 50 of 59 pairs, and wrongly said 'wets' in 9 and 'does not wet' in 0, while guessing that metals alone are wetted gets 50. No nitride, silica or passivated face was among these. A search of twice the effort from another seed, on 25 random pairs of this sort, ended over 0.1 eV lower for 8 of 129 structures and as much higher for 1 (by at most 1.2 eV, or 11% of that one's binding against free atoms). It found 6 forms that the first hadn't, and missed 3. With a denser mesh (and a metal one layer thicker) or a wider sheet, the binding per atom of 12 clusters of four against free atoms moved by at most 0.09 eV (2%). Heaped less flat moved by at most 0.11 eV (10% of its mean size), but for one case whose new search missed the lowest heap, by 2.0 eV.", "doubts": ["Some of these results are doubtful; see the notes after them."], "note": "Its flat form's atoms differ in height by 1.1 Å, so that form isn't a level layer.", "energies_eV": {"heaped less flat, for the whole cluster (positive if flat is lower)": {"r²SCAN+rVV10": -0.02, "PBEsol": -0.08, "rev-vdW-DF2": 0.0}, "binding per atom, against lone adatoms": {"r²SCAN+rVV10": 1.1, "PBEsol": 1.75, "rev-vdW-DF2": 1.54}, "binding of the last atom, against a lone adatom": {"r²SCAN+rVV10": 1.56, "PBEsol": 2.16, "rev-vdW-DF2": 1.8}, "energy per atom over the bulk metal": {"r²SCAN+rVV10": 1.71, "PBEsol": 1.96, "rev-vdW-DF2": 1.85}, "binding per atom, against free atoms": {"r²SCAN+rVV10": 3.18, "PBEsol": 3.86, "rev-vdW-DF2": 3.32}, "binding against two clusters, of 3 and 2 atoms": {"r²SCAN+rVV10": 1.49, "PBEsol": 2.42, "rev-vdW-DF2": 1.92}}, "agreement_on_the_sign": {"heaped less flat, for the whole cluster (positive if flat is lower)": "too close to tell, as a value is within 0.05 eV of zero", "binding per atom, against lone adatoms": "all 3 methods agree"}, "reacted_over_the_lowest_intact_in_r²SCAN+rVV10_eV": -0.01, "structures_in_r²SCAN+rVV10": {"surface_cell_ang": [[11.87, 0.0], [-4.94, 11.03]], "flat": {"shape": "three-dimensional", "raised_atoms": 0, "distances_between_neighbours_ang": [2.22, 2.25, 2.27, 2.37, 2.44, 2.44, 2.51], "each_atom's_nearest_in_the_slab_ang": ["Hf 3.00, O 3.37", "O 1.95", "O 1.93, O 2.09", "O 2.07", "O 1.92"], "heights_over_the_clean_slab's_highest_atom_but_H_ang": [1.64, 1.05, 0.5, 0.96, 1.04], "largest_move_of_a_slab_atom_but_H_ang": 0.41, "bader_charge_e": 0.45, "atoms'_Hirshfeld_moments_muB": [2.4, 2.2, 2.1, 2.0, 2.2], "moment_of_the_cell_muB": 11.0, "highest_filled_and_lowest_empty_level_on_the_mesh_from_the_vacuum_eV": [-4.29, -3.5], "binding_within_the_cluster_lifted_off_and_frozen_eV": 9.6, "binding_of_that_frozen_cluster_to_the_slab_eV": 6.3, "distance_to_its_periodic_image_ang": 8.1, "atoms_from_its_middle_ang": ["Co -0.67 -0.06 0.60", "Co 1.39 -0.79 0.01", "Co -1.34 1.73 -0.54", "Co 1.12 1.46 -0.07", "Co -0.50 -2.34 0.00"], "nearest_slab_atoms_ang": ["O -1.56 -3.59 -1.01", "O -1.04 3.57 -1.03", "O 2.19 -1.14 -1.73", "O 1.93 2.85 -1.37", "O -1.21 1.24 -2.57", "Hf -0.01 -0.56 -2.29", "Hf -3.17 0.55 -2.19", "Hf 0.16 2.82 -2.58", "Hf 3.14 0.86 -1.88", "O -3.72 2.72 -1.59", "O -1.96 -1.19 -2.30", "O 1.28 0.97 -3.14", "O 0.46 -2.59 -2.96", "O 1.30 -4.65 -1.51", "Hf -0.52 -4.53 -2.55", "Hf -2.53 4.54 -1.99", "Hf -3.20 -2.81 -1.99"]}, "heaped": {"shape": "three-dimensional", "raised_atoms": 1, "distances_between_neighbours_ang": [2.19, 2.26, 2.28, 2.3, 2.49, 2.51, 2.55], "each_atom's_nearest_in_the_slab_ang": ["O 1.98", "Hf 3.21", "O 1.95", "O 1.93, O 2.11", "O 2.04"], "heights_over_the_clean_slab's_highest_atom_but_H_ang": [1.06, 1.76, 0.77, 0.54, 0.96], "largest_move_of_a_slab_atom_but_H_ang": 0.38, "bader_charge_e": 0.5, "atoms'_Hirshfeld_moments_muB": [2.1, 2.4, 2.2, 2.1, 2.0], "moment_of_the_cell_muB": 11.0, "highest_filled_and_lowest_empty_level_on_the_mesh_from_the_vacuum_eV": [-4.19, -3.39], "binding_within_the_cluster_lifted_off_and_frozen_eV": 9.56, "binding_of_that_frozen_cluster_to_the_slab_eV": 6.35, "distance_to_its_periodic_image_ang": 8.6, "atoms_from_its_middle_ang": ["Co 1.42 -0.87 0.04", "Co -0.62 -0.07 0.74", "Co -0.80 -2.10 -0.25", "Co -1.24 1.64 -0.48", "Co 1.23 1.40 -0.05"], "nearest_slab_atoms_ang": ["O -0.91 3.47 -1.01", "O -1.49 -3.77 -0.98", "O 2.28 -1.26 -1.70", "O 2.05 2.74 -1.35", "O -1.08 1.10 -2.51", "O -1.80 -1.35 -2.12", "Hf 0.16 -0.67 -2.31", "Hf -3.04 0.42 -2.12", "O -3.59 2.58 -1.56", "Hf 0.27 2.70 -2.54", "Hf 3.25 0.73 -1.83", "Hf -3.12 -2.97 -1.97", "O 0.58 -2.72 -2.94", "O 1.42 0.87 -3.13", "Hf -2.42 4.41 -1.97"]}, "reacted": {"shape": "three-dimensional", "distances_between_neighbours_ang": [2.24, 2.27, 2.31, 2.31, 2.36, 2.39, 2.46], "each_atom's_nearest_in_the_slab_ang": ["Hf 2.87, O 3.11, O 3.19", "O 1.88", "O 1.94, O 2.11", "Hf 2.67, O 3.06", "O 1.90"], "heights_over_the_clean_slab's_highest_atom_but_H_ang": [1.65, 1.01, 0.61, 1.33, 0.75], "slab_bonds_parted": {"Hf–O": 1}, "largest_move_of_a_slab_atom_but_H_ang": 1.06, "bader_charge_e": 0.47, "atoms'_Hirshfeld_moments_muB": [2.0, 1.9, 1.8, 1.8, 1.8], "moment_of_the_cell_muB": 9.0, "highest_filled_and_lowest_empty_level_on_the_mesh_from_the_vacuum_eV": [-4.07, -3.28], "distance_to_its_periodic_image_ang": 7.6, "atoms_from_its_middle_ang": ["Co -0.71 -0.32 0.58", "Co -1.86 1.64 -0.06", "Co 0.40 1.37 -0.46", "Co 1.66 -0.42 0.26", "Co 0.51 -2.26 -0.32"], "nearest_slab_atoms_ang": ["O -2.44 3.13 -1.04", "O 0.09 -3.98 -1.02", "O 0.64 3.21 -1.05", "O 0.50 0.86 -2.51", "O -0.23 -1.64 -2.28", "Hf 1.77 -0.92 -2.36", "Hf -1.40 0.03 -2.18", "Hf 1.81 2.50 -2.60", "Hf -1.59 -3.26 -2.03", "O 3.77 -1.36 -1.74", "O -2.68 -1.47 -1.53", "O 2.15 -2.91 -3.01", "O -3.31 0.85 -2.86", "Hf -3.93 2.84 -2.42"]}}, "lone_adatom": {"binding_against_the_free_atom_eV": {"r²SCAN+rVV10": 2.08, "PBEsol": 2.11, "rev-vdW-DF2": 1.78}, "in_r²SCAN+rVV10": {"each_atom's_nearest_in_the_slab_ang": ["O 1.92"], "heights_over_the_clean_slab's_highest_atom_but_H_ang": [0.78], "largest_move_of_a_slab_atom_but_H_ang": 0.2, "bader_charge_e": 0.18, "atoms'_Hirshfeld_moments_muB": [2.7], "moment_of_the_cell_muB": 3.0, "highest_filled_and_lowest_empty_level_on_the_mesh_from_the_vacuum_eV": [-4.53, -2.75]}}, "free_atom's_unpaired_electrons": {"r²SCAN+rVV10": 3.0, "PBEsol": 3.0, "rev-vdW-DF2": 3.0, "HSE06+D3(BJ)": 3.0}, "bulk_metal_cohesive_energy_eV": {"r²SCAN+rVV10": 4.89, "PBEsol": 5.82, "rev-vdW-DF2": 5.17}, "fcc_Co_over_the_hcp_that_is_the_reference_eV": {"r²SCAN+rVV10": -0.04, "PBEsol": 0.02, "rev-vdW-DF2": 0.02}, "clean_slab_in_r²SCAN+rVV10": {"band_edges_from_the_vacuum_on_a_2x2_mesh_through_Gamma_eV": [-6.84, -2.35]}, "other_runs": "Those of the lone adatom, the clean slab and the other references are in this pair's record of two atoms, and each smaller cluster's in its own.", "notes_on_the_results": {"doubts": ["With 1 Co a reacted structure lies lower in r²SCAN+rVV10, so the intact ones that the energies use are only metastable.", "The program questioned the state or energy of the flat cluster of 4 in HSE06+D3(BJ) (dispersion_reference_change) and the heaped cluster of 4 in HSE06+D3(BJ) (dispersion_reference_change)."]}, "run_times": ["relaxations with a learned potential, and not DFT, 5 runs (113 atoms): 1 to 21 s each on one shared H100.", "search for a cluster's structures on the learned potential PET-MAD-S v1.6.0 (113 atoms): 1,173 s on 8 vCPUs (AMD EPYC).", "search for a cluster's structures on the learned potential PET-OMat-S v1.0.0 (113 atoms): 392 s on 8 vCPUs (Intel Xeon).", "r²SCAN+rVV10 points of a first look at a cluster, in the DFT code, 10 runs (113 atoms): 389 to 907 s each on 8 vCPUs (AMD EPYC, Intel Xeon).", "r²SCAN+rVV10 points of a first look at a cluster (first steps chosen on PET-MAD-S v1.6.0, corrected to them), in the DFT code, 10 runs (113 atoms): 430 to 863 s each on 8 vCPUs (AMD EPYC).", "r²SCAN+rVV10 points of a first look at a cluster (first steps chosen on PET-OMat-S v1.0.0, corrected to them), in the DFT code, 5 runs (113 atoms): 571 to 903 s each on 8 vCPUs (AMD EPYC, Intel Xeon).", "r²SCAN+rVV10 points that relax a cluster (first steps chosen on PET-MAD-S v1.6.0, corrected to them), in the DFT code, 3 runs (113 atoms): 800 to 2,091 s each on 8 vCPUs (AMD EPYC).", "r²SCAN+rVV10 points that relax a cluster, in the DFT code, 3 runs (113 atoms): 723 to 1,115 s each on 8 vCPUs (AMD EPYC, Intel Xeon).", "r²SCAN+rVV10 points that relax a cluster (first steps chosen on PET-OMat-S v1.0.0, corrected to them), in the DFT code, 3 runs (113 atoms): 592 to 918 s each on 8 vCPUs (AMD EPYC).", "r²SCAN+rVV10 points that relax a cluster, with the search for lower states, in the DFT code, 2 runs (113 atoms): 3,812 to 4,403 s each on 16 vCPUs (AMD EPYC, Intel Xeon).", "r²SCAN+rVV10 points that relax a cluster, with the search for lower states (first steps chosen on PET-OMat-S v1.0.0, corrected to them), in the DFT code, 2 runs (113 atoms): 3,584 to 5,037 s each on 16 vCPUs (AMD EPYC, Intel Xeon).", "PBEsol points that relax a cluster, with the search for lower states, in the DFT code, 2 runs (113 atoms): 2,108 to 2,152 s each on 16 vCPUs (AMD EPYC).", "rev-vdW-DF2 points that relax a cluster, with the search for lower states, in the DFT code, 2 runs (113 atoms): 1,971 to 2,570 s each on 16 vCPUs (AMD EPYC).", "r²SCAN+rVV10 single points of a cluster lifted off its slab, with the search for lower states, in the DFT code, 2 runs (5 atoms): 998 to 1,098 s each on 8 vCPUs (AMD EPYC, Intel Xeon)."]}